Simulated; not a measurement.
{"formula": "HfTaSb", "space_group": "I4/mmm", "property": "plasma frequency and Fermi velocity", "method": {"name": "r²SCAN", "program": "The DFT code and BoltzTraP2 26.3.1", "known_error": "In our tests on 28 metals, its plasma frequencies missed the measured ones by 13% in the median and were mostly too high, most of all in the magnets Fe and FeSn, at 1.7 and 2.6 times the measured."}, "notes": ["BoltzTraP2 interpolated the bands from 1066 irreducible k-points. The sums over the Fermi surface are at 300 K, without spin–orbit coupling. The plasma frequency is Drude's, unscreened. All electrons are taken to have one mean free path λ, which isn't calculated. Correlations that make electrons heavier are left out."], "values": {"plasma_frequency_eV": 3.29, "rms_fermi_velocity_1e5_m_per_s": 4.73, "resistivity_times_mean_free_path_1e-16_ohm_m2": 22.7, "lowest_plasma_frequency_eV": 2.23, "highest_plasma_frequency_eV": 3.7, "resistivity_times_mean_free_path_along_best_axis_1e-16_ohm_m2": 18.2, "resistivity_times_mean_free_path_along_worst_axis_1e-16_ohm_m2": 45.0}, "structure": {"cell": {"a": 4.122, "c": 14.655}, "sites": [["Hf", "4e", 0, 0, 0.1603], ["Ta", "4c", 0, 0.5, 0], ["Sb", "4e", 0, 0, 0.3583]], "relaxed_in": "r²SCAN", "starting_structure": "a guess, made by putting other elements into a structure that a learned potential had relaxed, and scaling its cell"}, "ground_state": {"method": "r²SCAN", "program": "dft", "energy_above_hull_meV_per_atom": 17, "magnetic_order": "none"}, "notes_on_the_results": {"notes": ["The plasma frequency is 3.70 eV in the ab plane and 2.23 along c, with a root mean square of 3.29. On their own k-mesh, these sums have 0.38 states per eV and atom at the Fermi level.", "The resistivity times λ is 18.2 × 10⁻¹⁶ Ω m² in the ab plane and 45.0 along c, with a harmonic mean of 22.7."]}, "run_times": {"this_property": ["r²SCAN single point with band energies, 2 runs (6 atoms, 400 k-points): 15 s (bands at 65 k-points) and 18 s (bands at 161 k-points) on 4 vCPUs (AMD EPYC).", "r²SCAN single point with band energies, 5 runs (6 atoms, 400 k-points): from 8 s (bands at 320 k-points) to 16 s (bands at 1,066 k-points) on 16 vCPUs (AMD EPYC), summing to 57 s.", "BoltzTraP2, band interpolation and Boltzmann transport, 4 runs (6 atoms, 5 bands): from 3 s (65 irreducible k-points) to 9 s (1,066 irreducible k-points) on 4 vCPUs (Intel Xeon), summing to 20 s.", "Together these used 19 vCPU-minutes."]}}